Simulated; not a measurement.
{"reaction": "Mo(N(CH3)2)4 + SiCl4 → Mo(N(CH3)2)3Cl + SiCl3N(CH3)2", "what": "Exchange of ligands in the gas: N(CH3)2 on Mo changes places with Cl on the Si of SiCl4.", "about": "One reaction of two uncharged molecules in the gas. The first is a precursor for atomic layer or chemical vapour deposition, a fragment of one or the product of its earlier exchanges, and the other a co-reactant, etchant, by-product or radical that it may meet. Such reactions run where doses overlap, and are only analogues of those on a surface. The reaction was listed by rule, so the same pair may react faster in another way, and its molecules may never have been made. Each is taken as a monomer, though some, such as BH3 and many of Al's, dimerise. Formulas show which atoms are joined, and no multiple bonds.", "method": {"program": "PySCF 2.15.1, in Gaussian basis sets with density fitting. Elements beyond Kr have scalar-relativistic core potentials, and lighter ones no relativity.", "search": "The learned potential OrbMol-v2 searched each molecule's shapes, conformers and spins. It sought the path from random guesses with the bonds half made, and by drawing the free molecules together, and followed each saddle down on both sides. Isomers of one complex are taken to interconvert freely.", "structures": "The lowest few forms of each molecule and the lowest path's saddles were relaxed in ωB97X-D3(BJ), in def2-TZVP with def2-SVP on C and H. So were that path's intermediates, and the reactants' complex and the deepest one where the potential binds them by over 34 kJ/mol, in one whole spin. That functional also gave the harmonic vibrations (by finite differences), the dipoles, the Mayer bond orders and the Hirshfeld charges, whose free atoms are spherical, spin-restricted Hartree–Fock ones. A structure that is marked as repeated is ωB97X-V's instead, as are its vibrations.", "energies": "Single points on those structures in def2-TZVPD, with no counterpoise correction. ωB97M-V is the main method, and each molecule has the spin that is lowest in it. Open shells are unrestricted, and so is a singlet saddle, pair's complex or molecule with a partly filled d shell, where ωB97X-D3(BJ) finds that lower. Those states were tested for stability only in that functional, from which the others start. The d⁰ molecules of Cr, Ru and Os were tested too, unless a doubt says otherwise, but are taken as open shells only where all four functionals prefer that by 8 kJ/mol or more, since exact exchange favours it. Other singlet molecules are restricted and untested. r²SCAN has no exact exchange, and usually puts barriers too low. Spin–orbit coupling is left out, but for the levels of free O, OH and halogen atoms, which are from separate first-order PBE0 runs in our DFT code.", "thermal_terms": "Ideal gases at 1 bar, of rigid rotors with unscaled harmonic vibrations, each in one conformer. The entropy of modes under about 100 cm⁻¹ is damped by Grimme's formula. All the methods share these terms."}, "known_errors": ["Against measurements on small molecules, ωB97M-V missed three of our five marks. Its reaction enthalpies are off by 7 kJ/mol on average (8%) in 27 cases with no transition metal, which passed, and by 20 (24%) in 14 with one, which missed. Its 16 rates of abstraction are off threefold on average, which passed. Its 12 other rates are off twentyfold, and their changes between like cases by 106%, which missed. The worst are its only two of transition metals: Ti(NMe2)4 with NH3 is ten million times too slow, for no known reason, and Fe(CO)4 with H2, which changes spin, 20,000 times too fast. Its 20 activation energies are off by 7 kJ/mol (42%), which missed. In that order CCSD(T), which lacks that Ti case, is off by 6%, 16%, elevenfold, eightfold and 21%. Four more cases have no calculated rate. Nearly all the rates are of silanes and germanes, and none is of Mo, W, Ru, Rh or Ir, nor of an exchange between centres, a silylation, an addition to an oxo or a transfer of O.", "In 47 random cases with a rate, most of them small, a separate search from other random starts gave one over ten times higher in 1 (2%), by 300,000 times, and over ten times lower in 2.", "DFT refines only the potential's lowest saddle for a stage, unless that fails. "], "molecules": {"Mo(N(CH3)2)4": {"spin": "singlet", "reacting_bonds": ["Mo–N 1.93 Å, order 0.96"], "charges_e": ["Mo +0.64"], "dipole_D": 0.0, "symmetry_number": 4}, "SiCl4": {"spin": "singlet", "reacting_bonds": ["Si–Cl 2.02 Å, order 1.25"], "charges_e": ["Si +0.34"], "dipole_D": 0.01, "symmetry_number": 12}, "Mo(N(CH3)2)3Cl": {"spin": "singlet", "other_spins_over_it_kJ_mol": {"triplet": {"ωB97M-V": 15.7, "PW6B95-D3(BJ)": 16.7, "PBE0-D3(BJ)": 8.4, "r²SCAN-D4": 3.2}}, "reacting_bonds": ["Mo–Cl 2.31 Å, order 0.95"], "charges_e": ["Mo +0.60"], "dipole_D": 3.88, "symmetry_number": 1}, "SiCl3N(CH3)2": {"spin": "singlet", "reacting_bonds": ["Si–N 1.68 Å, order 1.27"], "charges_e": ["Si +0.38"], "dipole_D": 2.63, "symmetry_number": 1}}, "reaction_enthalpy_at_298_K_kJ_mol": {"ωB97M-V": -57.3, "PW6B95-D3(BJ)": -58.5, "PBE0-D3(BJ)": -54.7, "r²SCAN-D4": -54.1, "range": "4.4 kJ/mol, 8% of their mean size", "signs": "agree"}, "of_which_zero_point_kJ_mol": 4.0, "reaction_entropy_at_298_K_J_mol_K": 42.0, "ωB97M-V_reaction_free_energy_at_1_bar_kJ_mol": {"100 °C": -72.8, "200 °C": -76.7, "300 °C": -80.5, "400 °C": -84.2}, "paths": [{"whole_spin": "singlet", "tries": 296, "path": "The lowest that one search found, which DFT didn't confirm whole, so it has no rate. A lower one may exist.", "another_search": "Those tries were in two searches, of which the other gave a path that DFT didn't confirm whole.", "stages": [{"saddle_between": "the reactants' complex and an intermediate with both the old and the new bonds, by descents on the potential, whose saddle is like this one", "imaginary_mode_cm-1": "49i", "enthalpy_over_the_free_reactants_at_298_K_kJ_mol": {"ωB97M-V": -18.0, "PW6B95-D3(BJ)": -26.7, "PBE0-D3(BJ)": -1.0, "r²SCAN-D4": -2.0, "range": "25.7 kJ/mol, 216% of their mean size", "signs": "too near zero to tell"}, "of_which_zero_point_kJ_mol": 17.4, "entropy_at_298_K_J_mol_K": -226.6, "parting": ["Mo–N 2.35 Å, order 0.28", "Si–Cl 2.26 Å, order 0.77"], "forming": ["Mo–Cl 2.61 Å, order 0.45", "Si–N 1.84 Å, order 0.89"], "other_bonds_between_the_two": ["Mo–Cl 2.79 Å, order 0.34"], "charge_on_the_first_reactants_atoms_e": 0.15, "structure_Å": "Mo 0.00 0.00 0.00; C 0.11 -0.98 -2.86; H 1.17 -1.09 -2.60; H 0.03 -0.33 -3.75; H -0.27 -1.98 -3.15; N -0.64 -0.44 -1.74; C -2.07 -0.47 -2.03; H -2.31 0.07 -2.96; H -2.42 -1.52 -2.15; H -2.64 -0.02 -1.20; C 2.69 0.96 -1.67; H 3.63 1.53 -1.70; H 2.02 1.36 -2.45; H 2.91 -0.09 -1.90; N 2.05 1.10 -0.35; C 1.86 2.55 -0.12; H 1.46 2.74 0.88; H 1.14 2.92 -0.86; H 2.80 3.10 -0.24; C -0.96 -2.80 0.38; H -1.97 -3.24 0.50; H -0.70 -2.82 -0.69; H -0.24 -3.44 0.92; N -0.94 -1.44 0.88; C -1.39 -1.38 2.26; H -0.71 -1.93 2.94; H -1.47 -0.35 2.61; H -2.40 -1.84 2.35; C -1.40 2.50 -0.91; H -0.98 3.52 -0.80; H -2.50 2.61 -0.93; H -1.07 2.08 -1.87; N -0.99 1.64 0.20; C -1.37 2.25 1.46; H -0.90 3.25 1.59; H -1.07 1.63 2.31; H -2.47 2.40 1.51; Cl 4.23 -1.18 1.90; Si 2.92 0.19 1.00; Cl 1.37 0.43 2.39; Cl 2.05 -1.61 -0.05; Cl 4.31 1.75 1.35"}, {"no_saddle_in_DFT": "The potential has one between an intermediate with both the old and the new bonds and the products' complex. Its run crashed, or ran out of time or memory."}]}], "run_times": ["search over shapes, conformers and spins, with the learned potential OrbMol-v2, 2 runs (29 to 37 atoms): 168 to 236 s each on 16 vCPUs (AMD EPYC).", "ωB97X-D3(BJ) relaxations and vibrations, and single points in four functionals, in PySCF, 2 runs (29 to 37 atoms): 5,296 to 9,004 s each on 16 vCPUs (AMD EPYC, Intel Xeon).", "search over shapes, conformers and spins, with the learned potential OrbMol-v2, 2 runs (5 to 13 atoms): 10 to 25 s each on 4 vCPUs (AMD EPYC, Intel Xeon).", "ωB97X-D3(BJ) relaxations and vibrations, and single points in four functionals, in PySCF, 2 runs (5 to 13 atoms): 105 to 510 s each on 8 vCPUs (AMD EPYC).", "search for a reaction's path, with the learned potential OrbMol-v2, 2 runs (42 atoms): 4,425 to 4,667 s each on 16 vCPUs (AMD EPYC).", "a saddle search in PySCF, with no result as it passed its time limit, 3 runs: 60,004 s each on 32 vCPUs (AMD EPYC).", "a saddle search in PySCF, with no result as it passed its time limit, 3 runs: 60,004 s each on 60 vCPUs (AMD EPYC, Intel Xeon).", "ωB97X-D3(BJ) relaxation of a complex, its vibrations, and single points in four functionals, in PySCF, 4 runs (42 atoms): 22,360 to 34,115 s each on 32 vCPUs (AMD EPYC).", "ωB97X-V relaxation of a complex, its vibrations, and single points in four functionals, in PySCF, 2 runs (42 atoms): 24,370 to 45,059 s each on 32 vCPUs (AMD EPYC).", "ωB97X-D3(BJ) saddle search and vibrations, and single points in four functionals, in PySCF (42 atoms): 22,677 s on 32 vCPUs (AMD EPYC)."]}